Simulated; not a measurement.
{"series": "Adsorption of the methylaluminium chlorides on amorphous Si₃N₄ with 4.3 F and 4.3 NH per nm², beyond DFT", "what_changes": "the number of Cl", "about": "These values are gathered from the members' own records, and the series may have further members that aren't given here. A pair of members is compared in the methods that have both. The methods disagree on it if two put it in opposite orders, each by more than any stated margin, and it's otherwise too close to tell if one is within that margin. Signs are counted likewise. A percentage is null where the mean size is within the margin. Agreement between methods doesn't show that they're right.", "quantities": [{"quantity": "adsorption energy, in eV", "methods_and_checks": ["Plane-wave PAW DFT, with one adsorbate in a periodic slab's cell. A learned potential proposed the poses, r²SCAN+rVV10 relaxed the best, and the other functionals took its lowest structure, which they relaxed again on metals and left as it was elsewhere, so another form may be lower in them. Each value is for the lowest structure found in which the adsorbate stays whole, counted from the clean slab and the free adsorbate, and is negative for binding. A member that reacted in every start, or in effect in its lowest structure, is missing. Reactions weren't searched for and no barrier was calculated, so a member with no remark on a lower product may be only metastable too. Members can also differ in their cell, as each one's coverage shows, and unlike surfaces in their slab's thickness and in how fully they're ended. The methods beyond DFT are single points on r²SCAN+rVV10's structures. The RPA takes the whole slab and PBEsol's orbitals, and rSE adds renormalised single excitations. A CCSD(T)-corrected value is RPA+rSE's on the slab, or failing that r²SCAN+rVV10's, plus CCSD(T)'s difference from it on a capped cluster."], "members": [{"member": "AlMe3", "note": "0.9 per nm²; Al bonded to the surface's N at 2.09 Å; counted from a metastable form of the clean slab; counted from the monomer, though its vapour can be largely dimers; in r²SCAN+rVV10 its class is unchecked against measurements; in CCSD(T) its class is unchecked against measurements", "CCSD(T)-corrected": -0.99, "RPA+rSE": -1.01, "RPA": -0.88, "r²SCAN+rVV10": -1.07, "rev-vdW-DF2": -0.92, "RPBE-D3": -0.93, "HSE06-D3": -1.17, "ωB97M-V": -1.08}, {"member": "AlMe2Cl", "note": "0.9 per nm²; Al bonded to the surface's N at 2.03 Å, hydrogen-bonded; counted from a metastable form of the clean slab; counted from the monomer, though its vapour can be largely dimers; in r²SCAN+rVV10 its class is unchecked against measurements; in CCSD(T) its class is unchecked against measurements", "CCSD(T)-corrected": -1.24, "RPA+rSE": -1.25, "RPA": -1.12, "r²SCAN+rVV10": -1.32, "rev-vdW-DF2": -1.15, "RPBE-D3": -1.15, "HSE06-D3": -1.43, "ωB97M-V": -1.32}, {"member": "AlCl3", "note": "0.9 per nm²; Al bonded to the surface's N at 1.96 Å, hydrogen-bonded; counted from a metastable form of the clean slab; counted from the monomer, though its vapour can be largely dimers; in r²SCAN+rVV10 its class is unchecked against measurements; in CCSD(T) its class is unchecked against measurements", "CCSD(T)-corrected": -1.67, "RPA+rSE": -1.67, "RPA": -1.54, "r²SCAN+rVV10": -1.75, "rev-vdW-DF2": -1.55, "RPBE-D3": -1.56, "HSE06-D3": -1.89, "ωB97M-V": -1.77}], "agreement": {"margin": 0.05, "all methods": {"on_each_member's_sign": {"agree": 3, "disagree": 0}, "on_each_pair's_order": {"agree": 3, "disagree": 0}}, "RPA+rSE against CCSD(T)-corrected": {"on_each_member's_sign": {"agree": 3, "disagree": 0}, "on_each_pair's_order": {"agree": 3, "disagree": 0}, "mean_difference": -0.01, "mean_absolute_difference_as_percent_of_the_mean_size": 0.8, "mean_absolute_difference_in_changes_between_members_as_percent_of_their_mean_size": 2.9}, "RPA against CCSD(T)-corrected": {"on_each_member's_sign": {"agree": 3, "disagree": 0}, "on_each_pair's_order": {"agree": 3, "disagree": 0}, "mean_difference": 0.12, "mean_absolute_difference_as_percent_of_the_mean_size": 9.2, "mean_absolute_difference_in_changes_between_members_as_percent_of_their_mean_size": 2.9}, "r²SCAN+rVV10 against CCSD(T)-corrected": {"on_each_member's_sign": {"agree": 3, "disagree": 0}, "on_each_pair's_order": {"agree": 3, "disagree": 0}, "mean_difference": -0.08, "mean_absolute_difference_as_percent_of_the_mean_size": 6.2, "mean_absolute_difference_in_changes_between_members_as_percent_of_their_mean_size": 0.0}, "rev-vdW-DF2 against CCSD(T)-corrected": {"on_each_member's_sign": {"agree": 3, "disagree": 0}, "on_each_pair's_order": {"agree": 3, "disagree": 0}, "mean_difference": 0.0933, "mean_absolute_difference_as_percent_of_the_mean_size": 7.2, "mean_absolute_difference_in_changes_between_members_as_percent_of_their_mean_size": 7.4}, "RPBE-D3 against CCSD(T)-corrected": {"on_each_member's_sign": {"agree": 3, "disagree": 0}, "on_each_pair's_order": {"agree": 3, "disagree": 0}, "mean_difference": 0.0867, "mean_absolute_difference_as_percent_of_the_mean_size": 6.7, "mean_absolute_difference_in_changes_between_members_as_percent_of_their_mean_size": 7.4}, "HSE06-D3 against CCSD(T)-corrected": {"on_each_member's_sign": {"agree": 3, "disagree": 0}, "on_each_pair's_order": {"agree": 3, "disagree": 0}, "mean_difference": -0.197, "mean_absolute_difference_as_percent_of_the_mean_size": 15.1, "mean_absolute_difference_in_changes_between_members_as_percent_of_their_mean_size": 5.9}, "ωB97M-V against CCSD(T)-corrected": {"on_each_member's_sign": {"agree": 3, "disagree": 0}, "on_each_pair's_order": {"agree": 3, "disagree": 0}, "mean_difference": -0.09, "mean_absolute_difference_as_percent_of_the_mean_size": 6.9, "mean_absolute_difference_in_changes_between_members_as_percent_of_their_mean_size": 2.9}}}]}